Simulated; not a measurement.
{"series": "The size of a vacancy of N in crystals with a gap, at the charge 0", "what_changes": "the host", "about": "These values are gathered from the members' own records, and the series may have further members that aren't given here. A pair of members is compared in the methods that have both. The methods disagree on it if two put it in opposite orders, each by more than any stated margin, and it's otherwise too close to tell if one is within that margin. Signs are counted likewise. A percentage is null where the mean size is within the margin. Agreement between methods doesn't show that they're right.", "quantities": [{"quantity": "the relaxation volume, in Å³", "methods_and_checks": ["Plane-wave PAW DFT, from supercells' stresses, with each method on its own lattice. Against measurements, and as a share of their mean size, HSE06 missed the volumes of 12 dopants in Si, Ge, GaAs and diamond by 20% on average, the pressure shifts of 16 levels in Si, Ge, GaAs and InP by 19%, and the traceless dipoles of 6 defects in Si and diamond by 26%, with every clear sign right. Most of those levels' shifts are largely the band's own. No other host was checked, and so no oxide or nitride."], "members": [{"member": "orthorhombic Si2N2O", "note": "The search met a lower arrangement of the same atoms, as another defect or with the host rebuilt, so this one is only metastable.", "HSE06": -3.8, "DD-r²SCAN": -3.7, "r²SCAN": -3.7}, {"member": "wurtzite AlN", "HSE06": -0.2, "DD-r²SCAN": -0.2, "r²SCAN": -0.2}, {"member": "wurtzite GaN", "HSE06": -1.5, "DD-r²SCAN": -1.7, "r²SCAN": -1.6}, {"member": "zinc-blende BN", "HSE06": -1.3, "DD-r²SCAN": -1.2, "r²SCAN": -1.1}, {"member": "β-Si3N4", "HSE06": -2.2, "DD-r²SCAN": -1.9, "r²SCAN": -1.9}], "agreement": {"margin": 0.7, "all methods": {"on_each_member's_sign": {"agree": 4, "disagree": 0, "too_close_to_tell": 1}, "on_each_pair's_order": {"agree": 7, "disagree": 0, "too_close_to_tell": 3}}, "DD-r²SCAN against HSE06": {"on_each_member's_sign": {"agree": 4, "disagree": 0, "too_close_to_tell": 1}, "on_each_pair's_order": {"agree": 7, "disagree": 0, "too_close_to_tell": 3}, "mean_difference": 0.06, "mean_absolute_difference_as_percent_of_the_mean_size": 7.8, "mean_absolute_difference_in_changes_between_members_as_percent_of_their_mean_size": 13.6}, "r²SCAN against HSE06": {"on_each_member's_sign": {"agree": 4, "disagree": 0, "too_close_to_tell": 1}, "on_each_pair's_order": {"agree": 8, "disagree": 0, "too_close_to_tell": 2}, "mean_difference": 0.1, "mean_absolute_difference_as_percent_of_the_mean_size": 7.8, "mean_absolute_difference_in_changes_between_members_as_percent_of_their_mean_size": 12.3}}}]}